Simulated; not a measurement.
{"material": "Fdd2 Au₂O₃(100) on P6₃/mmc GaSe(0001)", "family": "junctions of semiconductors and insulators", "design": {"substrate": "GaSe P6_3/mmc", "film": "Au2O3", "fit": 1}, "method": "One abrupt interface between two stoichiometric slabs in vacuum, at 0 K, with the film strained to the substrate. Indices are on the axes of each space group's standard setting. Each crystal was relaxed beforehand in r²SCAN+rVV10 in VASP. The learned potential PET-MAD ranked its faces and endings, and with D3 chose the arrangement, and but for magnetic metals and some other magnets set the film's thinning and inner displacements and each slab's far face, which DFT holds as they are. r²SCAN+rVV10 in our DFT code (PAW, 480 eV, dipole correction) relaxed up to 6 Å on each side of the interface, and the same atoms of each slab alone, for up to three pairs of endings. The values are those of the pair with the highest work of separation less the cost of its two cuts, which is the potential's less what the bare slabs gain in DFT. Band edges are those of the unstrained bulk crystals in HSE06, plus any spin–orbit shift from r²SCAN in VASP, lined up by the atoms' potentials in each slab's middle, and followed to the interface along any field there.", "check_against_measurements": {"summary": "The valence offsets were compared with published measurements on 103 pairs, whatever face was measured, and the conduction offsets on 40, many of them derived from measured gaps. They were 0.91 and 0.93 eV off (root mean square). Half of the valence offsets were within 0.38 eV, but 19 missed by over 1 eV, and the worst by 3.9 eV. Sorted afterwards, those with a face that is said to be made neutral by a partly filled plane, or with a warning of a field, did no better than predicting no change, and those with a gap of over 6 eV were about 1.2 eV off. The work and the dipole are unchecked. About a fifth of the library was added after this comparison: most of its magnets, ordered alloys and semimetals, every crystal of over 24 atoms, and those with Pr, Nd or a noble gas.", "properties": {"valence offset": {"bar": "missed, with a mean error in a change of 0.92 eV, against a bar of 0.35 and 1.76 for predicting no change", "least_change_taken_as_resolved": "0.95 eV"}, "conduction offset": {"bar": "missed, with a mean error in a change of 0.70 eV, against a bar of 0.35 and 1.42 for predicting no change", "least_change_taken_as_resolved": "0.95 eV"}}}, "known_limit": "Our DFT code often warns that a k-mesh, which is shifted off Γ, lacks the crystal's symmetry. For 107 bulk crystals with that warning, the HSE06 gaps were within 0.1 eV of VASP's. Its effect on the slabs is untested.", "warnings": ["Nothing tests how far the two crystals would react in time, or whether this interface could be grown. Other faces, endings or oxygen contents can give very different values."], "caution": "Some of these results are doubtful; see the notes after them.", "substrate": {"formula": "GaSe", "space_group": "P6_3/mmc", "lattice_lengths_A": [3.757, 3.757, 16.024], "face": "(0001)", "cells_in_the_ending": 1, "outer_planes_before_relaxing": "Se, Ga at 1.2 Å", "on_the_relaxed_bare_face": "each element's outermost atom lies at a depth of 0.0 Å for Se and 1.2 Å for Ga", "hse06_gap_eV": 1.79, "r2scan_rvv10_gap_without_spin_orbit_coupling_eV": 1.41, "spin_orbit_coupling_included": true, "bare_ionisation_energy_eV": 5.44, "bare_electron_affinity_eV": 3.64}, "film": {"formula": "Au2O3", "space_group": "Fdd2", "lattice_lengths_A": [10.542, 12.862, 3.847], "face": "(100)", "cells_in_the_ending": 1, "outer_planes_before_relaxing": "Au, O₂ at 1.1 Å, O at 1.4 Å, Au₂ at 2.6 Å (the cut goes through a plane of Au₂, and leaves it partly filled, with Au)", "on_the_relaxed_bare_face": "each element's outermost atom lies at a depth of 0.0 Å for Au and 0.1 Å for O", "note": "The lattice lengths are the unstrained crystal's, and the bare levels the strained film's.", "hse06_gap_eV": 2.5, "r2scan_rvv10_gap_without_spin_orbit_coupling_eV": 1.28, "spin_orbit_coupling_included": true, "bare_ionisation_energy_eV": 7.66, "bare_electron_affinity_eV": 5.16}, "fit": "2 cells of Au₂O₃(100) on 4 of GaSe(0001), with [001] along [11-20], in 48.9 Å² and 138 atoms; the film is strained by +1.2% and −2.3% in the plane and +0.6% along its normal", "values": {"valence_offset_eV": -0.89, "conduction_offset_eV": -0.18, "work_of_separation_J_per_m2": 0.45, "shortest_distance_across_A": 2.52, "interface_dipole_eV": 1.33, "alignment": "staggered (type II), with the lower conduction edge in Au₂O₃ and the higher valence edge in GaSe"}, "standard_errors": {}, "definitions": {"valence_offset_eV": "The film's valence edge less the substrate's.", "conduction_offset_eV": "The film's conduction edge less the substrate's.", "work_of_separation_J_per_m2": "The energy to part the interface into two relaxed slabs, with the film still strained.", "shortest_distance_across_A": "The shortest distance between an atom of the substrate and one of the film.", "interface_dipole_eV": "How far joining raises the film's levels against the substrate's, from where a common vacuum level puts them."}, "search": ["the learned potential PET-MAD, with D3's dispersion, relaxed 32 placings, and has a work of separation of 0.46 J/m² for this one", "GaSe ends, before relaxing and in one cell of its face, in Se, Ga at 1.2 Å", "Au₂O₃ ends, before relaxing and in one cell of its face, in Au, O₂ at 1.1 Å, O at 1.4 Å, Au₂ at 2.6 Å (the cut goes through a plane of Au₂, and leaves it partly filled, with Au)"], "other_endings": [], "bonding": "shortest distance across 2.52 Å (Au–Se, the film's atom first); contacts within 1.17 times their covalent radii and 0.7 Å of both atoms' shortest: Au–Se 4.1 per nm² at 2.52–2.88 Å", "structure": {"cell_A": [[3.757, 0.0, 0.0], [0.0, 13.016, 0.0], [0.0, 0.0, 60.48]], "symbols": "Se Ga Ga Se Se Ga Ga Se Se Ga Ga Se Se Ga Ga Se Se Ga Ga Se Se Ga Ga Se Se Ga Ga Se Se Ga Ga Se Se Ga Ga Se Se Ga Ga Se Se Ga Ga Se Se Ga Ga Se Au O O O Au Au O O O Au Au O O O Au Au O O O Au Au O O O Au Au O O O Au Au O O O Au Au O O O Au Au O O O Au Au O O O Au Au O O O Au Au O O O Au Au O O O Au Au O O O Au Au O O O Au Au O O O Au Au O O O Au Au O O O Au", "substrate_atoms": 48, "positions_from_the_learned_potential_A": [[3.76, 2.17, 7.5], [1.88, 1.09, 8.66], [1.88, 1.08, 11.1], [3.76, 2.17, 12.26], [1.88, 1.08, 15.52], [3.76, 2.17, 16.68], [3.76, 2.17, 19.11], [1.88, 1.08, 20.27], [3.76, 2.17, 23.53], [1.88, 1.08, 24.69], [1.8, 0.94, 27.13], [3.7, 2.18, 28.19], [1.88, 5.43, 7.5], [3.76, 4.34, 8.66], [0.0, 4.34, 11.1], [1.88, 5.42, 12.26], [0.0, 4.34, 15.52], [1.88, 5.42, 16.68], [1.88, 5.42, 19.11], [0.0, 4.34, 20.27], [1.88, 5.42, 23.53], [3.75, 4.35, 24.72], [3.76, 4.45, 27.18], [1.88, 5.44, 28.39], [3.76, 8.68, 7.5], [1.88, 7.6, 8.66], [1.88, 7.59, 11.1], [3.76, 8.68, 12.26], [1.88, 7.59, 15.52], [3.76, 8.68, 16.68], [3.76, 8.68, 19.11], [1.88, 7.59, 20.27], [3.76, 8.68, 23.53], [1.88, 7.58, 24.68], [1.91, 7.51, 27.09], [0.04, 8.67, 28.13], [1.88, 11.94, 7.5], [3.76, 10.85, 8.66], [0.0, 10.85, 11.1], [1.88, 11.93, 12.26], [3.76, 10.85, 15.52], [1.88, 11.93, 16.68], [1.88, 11.93, 19.11], [3.76, 10.85, 20.27], [1.88, 11.93, 23.53], [3.76, 10.86, 24.7], [3.74, 10.91, 27.13], [1.86, 11.9, 28.38], [2.74, 0.27, 52.98], [2.94, 2.26, 52.76], [2.55, 11.32, 52.63], [0.85, 0.26, 52.39], [0.51, 1.98, 51.27], [1.3, 11.6, 51.15], [0.02, 3.51, 50.1], [1.73, 1.32, 49.85], [3.73, 12.11, 49.64], [1.39, 3.95, 48.61], [0.48, 0.69, 48.47], [0.96, 2.34, 47.44], [0.76, 11.04, 47.22], [2.84, 0.22, 47.0], [2.35, 1.88, 45.97], [3.29, 11.64, 45.81], [1.9, 3.48, 44.79], [3.57, 1.28, 44.56], [1.9, 12.11, 44.35], [3.29, 3.94, 43.33], [2.35, 0.68, 43.16], [2.84, 2.34, 42.13], [2.64, 11.04, 41.92], [0.96, 0.22, 41.7], [0.47, 1.88, 40.67], [1.41, 11.64, 40.51], [0.02, 3.48, 39.48], [1.7, 1.28, 39.26], [0.02, 12.11, 39.05], [1.41, 3.94, 38.02], [0.47, 0.68, 37.85], [0.96, 2.34, 36.83], [0.76, 11.04, 36.61], [2.84, 0.22, 36.39], [2.36, 1.88, 35.36], [3.29, 11.63, 35.21], [1.9, 3.49, 34.19], [3.57, 1.23, 33.98], [1.95, 12.06, 33.68], [3.19, 3.96, 32.64], [2.36, 0.62, 32.52], [2.56, 2.37, 31.64], [2.53, 10.76, 31.15], [1.29, 0.36, 30.8], [0.95, 2.34, 30.48], [0.86, 6.78, 52.98], [1.07, 8.77, 52.76], [0.67, 4.81, 52.63], [2.73, 6.77, 52.39], [2.38, 8.49, 51.27], [3.18, 5.1, 51.15], [1.9, 10.02, 50.1], [3.61, 7.82, 49.85], [1.85, 5.6, 49.64], [3.27, 10.46, 48.61], [2.36, 7.19, 48.47], [2.84, 8.85, 47.44], [2.64, 4.53, 47.22], [0.96, 6.73, 47.0], [0.47, 8.39, 45.97], [1.41, 5.14, 45.81], [0.02, 9.98, 44.79], [1.7, 7.79, 44.56], [0.02, 5.6, 44.35], [1.41, 10.44, 43.33], [0.47, 7.19, 43.16], [0.96, 8.85, 42.13], [0.76, 4.53, 41.92], [2.84, 6.73, 41.7], [2.35, 8.39, 40.67], [3.29, 5.14, 40.51], [1.9, 9.98, 39.48], [3.57, 7.79, 39.26], [1.9, 5.6, 39.05], [3.29, 10.44, 38.02], [2.35, 7.19, 37.85], [2.84, 8.85, 36.83], [2.64, 4.53, 36.61], [0.96, 6.73, 36.39], [0.49, 8.39, 35.36], [1.42, 5.13, 35.21], [0.0, 9.98, 34.19], [1.75, 7.75, 33.99], [0.09, 5.54, 33.68], [1.33, 10.47, 32.68], [0.54, 7.09, 32.56], [0.88, 8.81, 31.48], [0.5, 4.26, 30.98], [3.01, 6.8, 31.03], [2.75, 8.78, 30.83]], "relaxed_positions_A": [[3.76, 2.17, 7.5], [1.88, 1.09, 8.66], [1.88, 1.08, 11.1], [3.76, 2.17, 12.26], [1.88, 1.08, 15.52], [3.76, 2.17, 16.68], [3.76, 2.17, 19.11], [1.88, 1.08, 20.27], [3.76, 2.17, 23.53], [1.88, 1.08, 24.68], [1.81, 0.96, 27.13], [3.69, 2.18, 28.2], [1.88, 5.43, 7.5], [3.76, 4.34, 8.66], [0.0, 4.34, 11.1], [1.88, 5.42, 12.26], [0.0, 4.34, 15.52], [1.88, 5.42, 16.68], [1.88, 5.42, 19.11], [0.0, 4.34, 20.27], [1.88, 5.42, 23.53], [3.76, 4.35, 24.72], [3.76, 4.47, 27.17], [1.88, 5.44, 28.41], [3.76, 8.68, 7.5], [1.88, 7.6, 8.66], [1.88, 7.59, 11.1], [3.76, 8.68, 12.26], [1.88, 7.59, 15.52], [3.76, 8.68, 16.68], [3.76, 8.68, 19.11], [1.88, 7.59, 20.27], [3.76, 8.68, 23.53], [1.88, 7.59, 24.68], [1.93, 7.52, 27.1], [0.06, 8.69, 28.15], [1.88, 11.94, 7.5], [3.76, 10.85, 8.66], [0.0, 10.85, 11.1], [1.88, 11.93, 12.26], [3.76, 10.85, 15.52], [1.88, 11.93, 16.68], [1.88, 11.93, 19.11], [3.76, 10.85, 20.27], [1.88, 11.93, 23.53], [3.76, 10.85, 24.69], [3.75, 10.91, 27.12], [1.87, 11.9, 28.37], [2.72, 0.28, 52.95], [2.93, 2.26, 52.73], [2.54, 11.32, 52.6], [0.84, 0.26, 52.36], [0.49, 1.99, 51.24], [1.28, 11.61, 51.11], [0.0, 3.51, 50.07], [1.71, 1.32, 49.82], [3.71, 12.11, 49.6], [1.37, 3.95, 48.58], [0.46, 0.69, 48.44], [0.94, 2.35, 47.4], [0.74, 11.04, 47.19], [2.82, 0.22, 46.97], [2.33, 1.88, 45.94], [3.27, 11.65, 45.78], [1.88, 3.48, 44.75], [3.56, 1.29, 44.53], [1.88, 12.11, 44.32], [3.27, 3.94, 43.29], [2.33, 0.68, 43.12], [2.82, 2.35, 42.1], [2.62, 11.04, 41.88], [0.94, 0.22, 41.66], [0.45, 1.88, 40.63], [1.39, 11.65, 40.48], [0.0, 3.48, 39.45], [1.68, 1.29, 39.23], [0.01, 12.11, 39.02], [1.39, 3.94, 37.99], [0.45, 0.68, 37.82], [0.94, 2.35, 36.79], [0.74, 11.04, 36.58], [2.82, 0.22, 36.36], [2.34, 1.88, 35.34], [3.27, 11.64, 35.18], [1.89, 3.49, 34.16], [3.54, 1.24, 33.95], [1.93, 12.06, 33.66], [3.19, 3.95, 32.61], [2.34, 0.62, 32.51], [2.6, 2.36, 31.6], [2.49, 10.75, 31.11], [1.28, 0.34, 30.8], [0.93, 2.31, 30.51], [0.84, 6.78, 52.95], [1.05, 8.77, 52.73], [0.66, 4.81, 52.6], [2.71, 6.77, 52.36], [2.37, 8.5, 51.24], [3.16, 5.1, 51.11], [1.88, 10.02, 50.07], [3.59, 7.83, 49.82], [1.83, 5.6, 49.6], [3.25, 10.46, 48.58], [2.34, 7.2, 48.44], [2.82, 8.85, 47.4], [2.62, 4.54, 47.19], [0.94, 6.73, 46.97], [0.45, 8.39, 45.94], [1.39, 5.14, 45.78], [0.0, 9.99, 44.75], [1.68, 7.8, 44.53], [0.01, 5.6, 44.32], [1.39, 10.45, 43.29], [0.45, 7.19, 43.12], [0.94, 8.85, 42.1], [0.74, 4.54, 41.88], [2.82, 6.73, 41.66], [2.33, 8.39, 40.63], [3.27, 5.14, 40.48], [1.88, 9.99, 39.45], [3.56, 7.8, 39.23], [1.88, 5.6, 39.02], [3.27, 10.45, 37.99], [2.33, 7.19, 37.82], [2.82, 8.85, 36.79], [2.62, 4.54, 36.58], [0.94, 6.73, 36.36], [0.46, 8.39, 35.33], [1.4, 5.13, 35.18], [-0.01, 9.99, 34.16], [1.71, 7.77, 33.95], [0.07, 5.54, 33.65], [1.31, 10.47, 32.66], [0.51, 7.09, 32.53], [0.85, 8.81, 31.49], [0.53, 4.25, 30.97], [3.02, 6.8, 30.97], [2.72, 8.78, 30.82]], "largest_force_eV_per_A": 0.022}, "notes_on_the_results": {"warnings": ["Alone, the slab of Au₂O₃ has states deep in its gap, as a face that isn't fully reconstructed does. Its bare levels, the dipole and the work may therefore be far from a real surface's, and so may the line-up where the crystals hardly bond."]}, "run_times": ["structure search with the learned potential PET-MAD and D3 (138 atoms): 333 s on 16 vCPUs (AMD EPYC).", "r²SCAN+rVV10 potentials and edges of a bulk crystal in our DFT code, 2 runs (8 to 10 atoms): 7 to 10 s each on 16 vCPUs (AMD EPYC, Intel Xeon).", "HSE06 band edges of a bulk crystal in our DFT code, 2 runs (8 to 10 atoms): 7 to 13 s each on 16 vCPUs (AMD EPYC).", "r²SCAN+rVV10 relaxation of a slab in our DFT code, 3 runs (48 to 138 atoms): 50 to 665 s each on 16 vCPUs (AMD EPYC, Intel Xeon).", "r²SCAN+rVV10 single point of a slab in our DFT code, 3 runs (48 to 138 atoms): 28 to 191 s each on 16 vCPUs (AMD EPYC, Intel Xeon)."]}